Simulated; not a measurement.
{"series": "Local modes of P_Ge–v_Ge in quartz-type GeO₂, by charge", "what_changes": "the charge", "about": "These values are gathered from the members' own records, and the series may have further members that aren't given here. A pair of members is compared in the methods that have both. The methods disagree on it if two put it in opposite orders, each by more than any stated margin, and it's otherwise too close to tell if one is within that margin. Signs are counted likewise. A percentage is null where the mean size is within the margin. Agreement between methods doesn't show that they're right.", "quantities": [{"quantity": "the harmonic wavenumber of the highest local vibrational mode of the defect's light atoms and their neighbours, in cm⁻¹", "methods_and_checks": ["Plane-wave PAW DFT in VASP, by finite displacements, in cells of 64 to 224 sites. Each method relaxes the defect itself, on one fixed lattice. A mode counts as local only outside the host's phonon bands, so a defect with none may still vibrate faster than one whose mode lies in a gap between them. Another method's value is for the mode that is highest in r²SCAN, though it may not be that method's own highest. It's r²SCAN's value times their ratio, which may be from a smaller cell or fewer k-points. A small v is a vacancy. For modes of heavier atoms, r²SCAN passed a check against 45 measured lines in semiconductors, with none in an oxide. It found no mode for one. Its harmonic values of the rest were 2.0% off on average and 9% at worst, and its changes between defects in one host were 8% off, with the right sign in 269 of the 270 that were over 3%. HSE06 was about 2% off, and PBEsol and RPBE 3 to 4% too low."], "members": [{"member": "-3", "note": "In r²SCAN it lies 31% above the host's phonon bands. The light atom with the largest share is P (41%), which is nearest to O at 1.46 Å and O at 1.57 Å.", "r²SCAN": 1290.0, "PBEsol": 1263.0, "RPBE": 1246.0}, {"member": "-1", "note": "In r²SCAN it lies 30% above the host's phonon bands. The light atom with the largest share is P (41%), which is nearest to O at 1.46 Å and O at 1.56 Å.", "r²SCAN": 1285.0, "HSE06": 1310.0, "PBEsol": 1256.0, "RPBE": 1242.0}], "agreement": {"margin": 10.0, "all methods": {"on_each_member's_sign": {"agree": 2, "disagree": 0}, "on_each_pair's_order": {"agree": 0, "disagree": 0, "too_close_to_tell": 1}}, "PBEsol against r²SCAN": {"on_each_member's_sign": {"agree": 2, "disagree": 0}, "on_each_pair's_order": {"agree": 0, "disagree": 0, "too_close_to_tell": 1}, "mean_difference": -28.0, "mean_absolute_difference_as_percent_of_the_mean_size": 2.2, "mean_absolute_difference_in_changes_between_members_as_percent_of_their_mean_size": null}, "RPBE against r²SCAN": {"on_each_member's_sign": {"agree": 2, "disagree": 0}, "on_each_pair's_order": {"agree": 0, "disagree": 0, "too_close_to_tell": 1}, "mean_difference": -43.5, "mean_absolute_difference_as_percent_of_the_mean_size": 3.4, "mean_absolute_difference_in_changes_between_members_as_percent_of_their_mean_size": null}}}]}